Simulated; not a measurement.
{"formula": "Rb2SiTe3O12", "space_group": "R-3m", "property": "Bader charges", "method": {"name": "r²SCAN, with Bader's analysis of the density", "program": "our DFT code", "known_error": "In our tests on over 100 crystals, our DFT code's and VASP's mean charges of an element differed by 0.01 e in the median, and by about 0.3 e at most, in perchlorates, where our DFT code's match a calculation with all the electrons."}, "notes": ["Sites are numbered by element in the order of the structure's list, and are given only where an element's atoms differ by 0.05 e or more.", "A Bader charge is not an oxidation state: in a salt it's usually smaller, and in an alloy it also counts how the atoms share the space.", "Our own script averages the atoms' charges, and gives any maximum of the density on a bond between two like atoms of a non-metal or metalloid to those atoms.", "The values leave out spin–orbit coupling.", "The remaining notes are on the crystal's structure and ground state.", "The gap in r²SCAN is typically 20 to 30% too narrow, by our tests."], "values": {"mean_charges_e": {"Rb": 0.91, "Si": 3.35, "Te": 3.51, "O": -1.31}, "charges_of_unlike_sites_e": {"O1": -1.37, "O2": -1.25}, "mean_basin_volumes_Å3": {"Rb": 25.5, "Si": 2.5, "Te": 8.3, "O": 13.5}}, "structure": {"cell": {"a": 7.108, "c": 16.503}, "sites": [["Rb", "6c", 0, 0, 0.3676], ["Si", "3a", 0, 0, 0], ["Te", "9d", 0.5, 0, 0.5], ["O", "18h", 0.1218, 0.8782, 0.9415], ["O", "18h", 0.1315, 0.8685, 0.1986]], "relaxed_in": "r²SCAN", "starting_structure": "a guess, made by putting other elements into another crystal's structure, and relaxing or resizing it with learned potentials"}, "ground_state": {"method": "r²SCAN", "program": "our DFT code", "energy_above_hull_meV_per_atom": 0, "magnetic_order": "none"}, "run_times": {"this_property": ["Our DFT code, r²SCAN single point with Bader charges (18 atoms, 196 k-points): 20 s on 4 vCPUs (AMD EPYC)."]}}